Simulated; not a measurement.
{"formula": "LaGdIn6", "space_group": "P4/mmm", "property": "Bader charges", "method": {"name": "r²SCAN, with Bader's analysis of the density", "program": "our DFT code", "known_error": "In our tests on over 100 crystals, our DFT code's and VASP's mean charges of an element differed by 0.01 e in the median, and by about 0.3 e at most, in perchlorates, where our DFT code's match a calculation with all the electrons."}, "notes": ["A Bader charge is not an oxidation state: in a salt it's usually smaller, and in an alloy it also counts how the atoms share the space.", "Our own script averages the atoms' charges, and gives any maximum of the density on a bond between two like atoms of a non-metal or metalloid to those atoms.", "Electrons between the atoms, as in an electride, count as an atom's unless the density has a maximum there.", "The remaining notes are on the crystal's structure and ground state.", "r²SCAN can choose the wrong magnetic order in a metal."], "values": {"mean_charges_e": {"La": 1.21, "Gd": 1.29, "In": -0.42}, "mean_basin_volumes_Å3": {"La": 23.6, "Gd": 19.8, "In": 27.4}}, "structure": {"cell": {"a": 4.705, "c": 9.384}, "sites": [["La", "1a", 0, 0, 0], ["Gd", "1b", 0, 0, 0.5], ["In", "1c", 0.5, 0.5, 0], ["In", "1d", 0.5, 0.5, 0.5], ["In", "4i", 0, 0.5, 0.2567]], "relaxed_in": "r²SCAN", "starting_structure": "a guess, made by putting other elements into another crystal's structure, and relaxing or resizing it with learned potentials"}, "ground_state": {"method": "r²SCAN", "program": "our DFT code", "energy_above_hull_meV_per_atom": 6, "magnetic_order": "antiferromagnetic"}, "run_times": {"this_property": ["Our DFT code, r²SCAN single point with Bader charges (16 atoms, 216 k-points, spin-polarised): 43 s on 16 vCPUs (Intel Xeon)."]}}